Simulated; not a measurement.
{"reaction": "RuO4 + SiH4 → RuH(O)3(SiH3O)", "what": "Addition in the gas: the Si–H bond of SiH4 adds across Ru=O, with H going to Ru.", "about": "One reaction of two uncharged molecules in the gas. The first is a precursor for atomic layer or chemical vapour deposition, a fragment of one or the product of its earlier exchanges, and the other a co-reactant, etchant, by-product or radical that it may meet. Such reactions run where doses overlap, and are only analogues of those on a surface. The reaction was listed by rule, so the same pair may react faster in another way, and its molecules may never have been made. Each is taken as a monomer, though some, such as BH3 and many of Al's, dimerise. Formulas show which atoms are joined, and no multiple bonds.", "method": {"program": "PySCF 2.15.1, in Gaussian basis sets with density fitting. Elements beyond Kr have scalar-relativistic core potentials, and lighter ones no relativity.", "search": "The learned potential OrbMol-v2 searched each molecule's shapes, conformers and spins. It sought the path from random guesses with the bonds half made, and by drawing the free molecules together, and followed each saddle down on both sides. Isomers of one complex are taken to interconvert freely.", "structures": "The lowest few forms of each molecule and the lowest path's saddles were relaxed in ωB97X-D3(BJ), in def2-TZVP with def2-SVP on C and H. So were that path's intermediates, and the reactants' complex and the deepest one where the potential binds them by over 34 kJ/mol, in one whole spin. That functional also gave the harmonic vibrations (by finite differences), the dipoles, the Mayer bond orders and the Hirshfeld charges, whose free atoms are spherical, spin-restricted Hartree–Fock ones.", "energies": "Single points on those structures in def2-TZVPD, with no counterpoise correction. ωB97M-V is the main method, and each molecule has the spin that is lowest in it. Open shells are unrestricted, and so is a singlet saddle, pair's complex or molecule with a partly filled d shell, where ωB97X-D3(BJ) finds that lower. Those states were tested for stability only in that functional, from which the others start. The d⁰ molecules of Cr, Ru and Os were tested too, unless a doubt says otherwise, but are taken as open shells only where all four functionals prefer that by 8 kJ/mol or more, since exact exchange favours it. Other singlet molecules are restricted and untested. r²SCAN has no exact exchange, and usually puts barriers too low. Spin–orbit coupling is left out, but for the levels of free O, OH and halogen atoms, which are from separate first-order PBE0 runs in our DFT code.", "thermal_terms": "Ideal gases at 1 bar, of rigid rotors with unscaled harmonic vibrations, each in one conformer. The entropy of modes under about 100 cm⁻¹ is damped by Grimme's formula. All the methods share these terms."}, "known_errors": ["Against measurements on small molecules, ωB97M-V missed three of our five marks. Its reaction enthalpies are off by 7 kJ/mol on average (8%) in 27 cases with no transition metal, which passed, and by 20 (24%) in 14 with one, which missed. Its 16 rates of abstraction are off threefold on average, which passed. Its 12 other rates are off twentyfold, and their changes between like cases by 106%, which missed. The worst are its only two of transition metals: Ti(NMe2)4 with NH3 is ten million times too slow, for no known reason, and Fe(CO)4 with H2, which changes spin, 20,000 times too fast. Its 20 activation energies are off by 7 kJ/mol (42%), which missed. In that order CCSD(T), which lacks that Ti case, is off by 6%, 16%, elevenfold, eightfold and 21%. Four more cases have no calculated rate. Nearly all the rates are of silanes and germanes, and none is of Mo, W, Ru, Rh or Ir, nor of an exchange between centres, a silylation, an addition to an oxo or a transfer of O.", "In 47 random cases with a rate, most of them small, a separate search from other random starts gave one over ten times higher in 1 (2%), by 300,000 times, and over ten times lower in 2.", "DFT refines only the potential's lowest saddle for a stage, unless that fails. "], "molecules": {"RuO4": {"spin": "singlet", "charges_e": ["Ru +1.07"], "dipole_D": 0.0, "symmetry_number": 12}, "SiH4": {"spin": "singlet", "reacting_bonds": ["Si–H 1.48 Å, order 0.96"], "charges_e": ["Si +0.29"], "dipole_D": 0.0, "symmetry_number": 12}, "RuH(O)3(SiH3O)": {"spin": "singlet", "reacting_bonds": ["Ru–H 1.58 Å, order 0.83", "Si–O 1.67 Å, order 1.00"], "charges_e": ["Ru +0.96", "Si +0.36"], "dipole_D": 0.73, "symmetry_number": 1}}, "the_parted_bond_in_the_product": "Si–H 4.26 Å, order 0.00", "reaction_enthalpy_at_298_K_kJ_mol": {"ωB97M-V": 6.3, "PW6B95-D3(BJ)": 11.8, "PBE0-D3(BJ)": 16.0, "r²SCAN-D4": 23.1, "range": "16.8 kJ/mol, 117% of their mean size", "signs": "agree"}, "of_which_zero_point_kJ_mol": 7.5, "reaction_entropy_at_298_K_J_mol_K": -109.8, "ωB97M-V_reaction_free_energy_at_1_bar_kJ_mol": {"100 °C": 47.6, "200 °C": 59.0, "300 °C": 70.1, "400 °C": 81.1}, "paths": [{"whole_spin": "singlet", "tries": 240, "path": "None was found, which doesn't show that the reaction is slow."}], "doubts": ["Some of these results are doubtful; see the notes after them."], "notes_on_the_results": {"doubts": ["In ωB97X-D3(BJ) RuH(O)3(SiH3O) has a singlet form at least 370 kJ/mol lower, in which a new H–O bond has formed, so it may not last.", "RuH(O)3(SiH3O) also has an open-shell singlet, whose energy over the closed shell in kJ/mol is -42 in ωB97M-V, -27 in PW6B95-D3(BJ), -27 in PBE0-D3(BJ), -3 in r²SCAN-D4. Exact exchange favours such states, and the functionals don't all clearly prefer it, so every method's values are for the closed shell."]}, "run_times": ["search over shapes, conformers and spins, with the learned potential OrbMol-v2, 3 runs (5 to 10 atoms): 13 to 58 s each on 4 vCPUs (AMD EPYC, Intel Xeon).", "ωB97X-D3(BJ) relaxations and vibrations, and single points in four functionals, in PySCF, 5 runs (5 to 10 atoms): 175 to 1,793 s each on 8 vCPUs (AMD EPYC).", "ωB97X-D3(BJ) relaxations and vibrations, and single points in four functionals, in PySCF (5 atoms): 24 s on 4 vCPUs (AMD EPYC).", "search for a reaction's path, with the learned potential OrbMol-v2, 2 runs (10 atoms): 174 to 439 s each on 16 vCPUs (AMD EPYC).", "CCSD(T) in a triple-zeta basis, and MP2 in that and a quadruple-zeta one, in PySCF (5 atoms): 329 s on 8 vCPUs (AMD EPYC).", "CCSD(T) in a triple-zeta basis, and MP2 in that and a quadruple-zeta one, in PySCF (5 atoms): 38 s on 4 vCPUs (AMD EPYC).", "CCSD(T) in a triple-zeta basis, and MP2 in that and a quadruple-zeta one, in PySCF (10 atoms): 32 s on 16 vCPUs (AMD EPYC)."]}